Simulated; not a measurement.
{"material": "I4/mmm Pt₂Si(112) on P-4m2 Si₃Ge(112) [diamond structure (110)]", "family": "metals on semiconductors and insulators", "design": {"substrate": "Si3Ge", "film": "Pt2Si", "fit": 1}, "method": "One abrupt interface between two stoichiometric slabs in vacuum, at 0 K, with the film strained to the substrate. Indices are on the axes of each space group's standard setting. Each crystal was relaxed beforehand in r²SCAN+rVV10 in VASP. The learned potential PET-MAD ranked its faces and endings, and with D3 chose the arrangement, and but for magnetic metals and some other magnets set the film's thinning and inner displacements and each slab's far face, which DFT holds as they are. r²SCAN+rVV10 in our DFT code (PAW, 480 eV, dipole correction) relaxed up to 6 Å on each side of the interface, and the same atoms of each slab alone, for up to three pairs of endings. The values are those of the pair with the highest work of separation less the cost of its two cuts, which is the potential's less what the bare slabs gain in DFT. Band edges are those of the unstrained bulk crystals in HSE06, plus any spin–orbit shift from r²SCAN in VASP, lined up by the atoms' potentials in each slab's middle, and followed to the interface along any field there.", "check_against_measurements": {"summary": "The barriers were compared with published measurements on 249 pairs, whatever face was measured and with a pair's two barriers related by its measured gap, and were 0.45 eV off for electrons and 0.53 for holes (root mean square), with the largest misses on wide gaps. Their differences between two substrates under one metal beat predicting none, though for electrons only narrowly without the gaps of over 5 eV, but those between two metals on one substrate didn't: they were 0.44 eV off against 0.38, though 70% of those measured at 0.2 eV or more had the right sign. The works were compared with those of 62 pairs, mostly from liquid drops on ceramics or glass and then raised by 28% (the median by which the solid metals' calculated surface energies exceed their liquids' measured surface tensions), and were 0.76 J/m² too high on average, most of all on nitrides, SiC and diamond, and their differences were worse than predicting none (1.04 against 0.54 J/m²). The dipole is unchecked. Where two metals' barriers were calculated to differ by 0.65 eV or more, the measured difference was typically a third of that, so a ranking of metals is the calculation's, and may not hold in real contacts. The 25 electron barriers that were calculated at 0.6 eV or less, with 1.5 eV or more for holes, were 0.5 eV too low on average. About a fifth of the library was added after this comparison: most of its magnets, ordered alloys and semimetals, every crystal of over 24 atoms, and those with Pr, Nd or a noble gas. Eleven electron barriers with those metals, seven of them Cr's, were then 0.77 eV off, or 0.43 without Cr on BN, which was 2.2 eV too low. Three more were stopped unfinished.", "properties": {"electron barrier": {"bar": "missed, with an error in a change of substrate of 0.63 eV, against a bar of 0.40 and 1.31 for predicting no change", "least_change_taken_as_resolved": "0.65 eV"}, "hole barrier": {"bar": "missed, with an error in a change of substrate of 0.80 eV, against a bar of 0.40 and 1.71 for predicting no change", "least_change_taken_as_resolved": "0.8 eV"}}, "failed": {"a barrier's change between two metals on one substrate": "an error of 0.44 eV, against a bar of 0.40 and 0.38 for predicting no change", "work of separation": "an error in a change of 1.04 J/m², against a bar of 0.45 and 0.54 for predicting no change"}}, "known_limit": "Against measurements of liquid metals on crystals with a gap, this method's works of separation did worse than predicting no change. They are those of ideal, clean faces, and can be many times the measured ones, above all on diamond, SiC and nitrides.", "warnings": ["Si₃Ge is a small ordered cell, which stands for a crystal whose mixed atoms are usually disordered. Its gap and band edges may differ from a random one's by a few tenths of an eV.", "Nothing tests how far the two crystals would react in time, or whether this interface could be grown. Other faces, endings or oxygen contents can give very different values."], "caution": "Some of these results are doubtful; see the notes after them.", "substrate": {"formula": "Si3Ge", "space_group": "P-4m2", "lattice_lengths_A": [3.868, 3.868, 5.496], "face": "(112)", "cells_in_the_ending": 1, "outer_planes_before_relaxing": "Si₃Ge, Si₃Ge at 2.0 Å", "on_the_relaxed_bare_face": "each element's outermost atom lies at a depth of 0.0 Å for Ge and 0.3 Å for Si", "hse06_gap_eV": 0.82, "r2scan_rvv10_gap_without_spin_orbit_coupling_eV": 0.47, "spin_orbit_coupling_included": true, "bare_ionisation_energy_eV": 5.25, "bare_electron_affinity_eV": 4.43}, "film": {"formula": "Pt2Si", "space_group": "I4/mmm", "lattice_lengths_A": [3.938, 3.938, 5.954], "face": "(112)", "cells_in_the_ending": 1, "outer_planes_before_relaxing": "Pt₂Si, Pt₂Si at 2.0 Å", "on_the_relaxed_bare_face": "each element's outermost atom lies at a depth of 0.0 Å for Si and 0.1 Å for Pt", "note": "The lattice lengths are the unstrained crystal's, and the bare levels the strained film's.", "bare_work_function_eV": 5.41}, "fit": "2 cells of Pt₂Si(112) on 1 of Si₃Ge(112), with [1-10] along [1-10], in 42.4 Å² and 88 atoms; the film is strained by −1.8% and −4.9% in the plane and +3.7% along its normal", "values": {"electron_barrier_eV": 0.33, "hole_barrier_eV": 0.49, "work_of_separation_J_per_m2": 2.87, "shortest_distance_across_A": 2.33, "interface_dipole_eV": 0.65}, "standard_errors": {}, "definitions": {"electron_barrier_eV": "The substrate's conduction edge less the Fermi level.", "hole_barrier_eV": "The Fermi level less the substrate's valence edge.", "work_of_separation_J_per_m2": "The energy to part the interface into two relaxed slabs, with the film still strained.", "shortest_distance_across_A": "The shortest distance between an atom of the substrate and one of the film.", "interface_dipole_eV": "How far joining raises the film's levels against the substrate's, from where a common vacuum level puts them."}, "search": ["the learned potential PET-MAD, with D3's dispersion, relaxed 32 placings, and has a work of separation of 2.97 J/m² for this one", "Si₃Ge ends, before relaxing and in one cell of its face, in Si₃Ge, Si₃Ge at 2.0 Å", "Pt₂Si ends, before relaxing and in one cell of its face, in Pt₂Si, Pt₂Si at 2.0 Å", "Si₃Ge's indices are on its ordered cell's axes, and its (112) is the (110) face of its parent diamond structure", "the far face of Si₃Ge, away from the interface, is capped with hydrogen, which the count of atoms includes"], "other_endings": [], "bonding": "shortest distance across 2.33 Å (Pt–Si, the film's atom first); contacts within 1.17 times their covalent radii and 0.7 Å of both atoms' shortest: Pt–Si 14.1 per nm² at 2.33–2.80 Å, Si–Ge 2.4 per nm² at 2.68 Å, Pt–Ge 4.7 per nm² at 2.80–2.90 Å", "structure": {"cell_A": [[5.47, 0.0, 0.0], [0.0, 7.754, 0.0], [0.0, 0.0, 50.4]], "symbols": "Si Ge Si Si Si Ge Si Si Si Ge Si Si Si Ge Si Si Si Ge Si Si Si Ge Si Si Si Ge Si Si Si Ge Si Si Si Ge Si Si Si Ge Si Si Si Ge Si Si Si Ge Si Si H H H H Pt Pt Si Pt Pt Si Pt Pt Si Pt Pt Si Pt Pt Si Pt Pt Si Pt Pt Si Pt Pt Si Pt Pt Si Pt Pt Si Pt Pt Si Pt Pt Si", "substrate_atoms": 52, "positions_from_the_learned_potential_A": [[1.41, 3.8, 8.9], [2.72, 5.78, 8.92], [2.72, 1.87, 8.94], [1.35, 7.72, 8.94], [4.11, 1.85, 10.82], [0.01, 3.82, 10.83], [5.47, 7.69, 10.85], [4.1, 5.77, 10.86], [1.37, 7.66, 12.76], [2.73, 1.87, 12.78], [2.74, 5.75, 12.78], [1.37, 3.84, 12.8], [4.1, 5.72, 14.69], [0.0, 7.68, 14.71], [0.0, 3.8, 14.71], [4.1, 1.89, 14.73], [1.37, 3.79, 16.63], [2.74, 5.75, 16.65], [2.74, 1.88, 16.65], [1.37, 7.71, 16.67], [4.1, 1.86, 18.57], [0.0, 3.82, 18.59], [0.0, 7.7, 18.59], [4.1, 5.78, 18.61], [1.37, 7.69, 20.51], [2.74, 1.89, 20.53], [2.74, 5.77, 20.53], [1.37, 3.85, 20.55], [4.1, 5.76, 22.45], [0.0, 7.72, 22.47], [0.0, 3.84, 22.47], [4.1, 1.92, 22.49], [1.37, 3.83, 24.39], [2.74, 5.79, 24.41], [2.74, 1.91, 24.41], [1.37, 7.75, 24.42], [4.11, 1.88, 26.31], [0.01, 3.84, 26.36], [0.0, 7.72, 26.34], [4.11, 5.8, 26.36], [1.39, 7.69, 28.25], [2.72, 1.91, 28.24], [2.72, 5.77, 28.24], [1.36, 3.87, 28.34], [3.98, 5.74, 30.21], [5.41, 7.7, 30.12], [5.43, 3.84, 30.21], [4.01, 1.93, 30.24], [0.53, 3.8, 7.7], [3.62, 5.8, 7.68], [3.58, 1.84, 7.71], [0.48, 7.72, 7.72], [2.96, 7.51, 42.65], [0.24, 7.51, 42.65], [4.33, 5.57, 42.72], [0.21, 5.6, 40.56], [2.97, 5.6, 40.56], [1.59, 7.54, 40.66], [2.94, 7.59, 38.5], [0.24, 7.59, 38.5], [4.33, 5.65, 38.51], [0.2, 5.68, 36.42], [2.98, 5.68, 36.43], [1.59, 7.61, 36.42], [2.95, 7.64, 34.37], [0.25, 7.63, 34.31], [4.34, 5.7, 34.28], [0.18, 5.7, 32.08], [2.92, 5.74, 32.28], [1.59, 7.67, 32.26], [2.96, 3.64, 42.65], [0.24, 3.64, 42.65], [4.33, 1.7, 42.72], [0.21, 1.72, 40.56], [2.97, 1.72, 40.56], [1.59, 3.67, 40.66], [2.94, 3.71, 38.5], [0.24, 3.71, 38.5], [4.33, 1.77, 38.51], [0.2, 1.79, 36.42], [2.98, 1.8, 36.43], [1.59, 3.74, 36.43], [2.95, 3.77, 34.39], [0.25, 3.76, 34.35], [4.34, 1.82, 34.29], [0.18, 1.89, 32.1], [2.92, 1.85, 32.28], [1.63, 3.79, 32.3]], "relaxed_positions_A": [[1.41, 3.8, 8.9], [2.72, 5.78, 8.92], [2.72, 1.87, 8.94], [1.35, 7.72, 8.94], [4.11, 1.85, 10.82], [0.01, 3.82, 10.83], [5.47, 7.69, 10.85], [4.1, 5.77, 10.86], [1.37, 7.66, 12.76], [2.73, 1.87, 12.78], [2.74, 5.75, 12.78], [1.37, 3.84, 12.8], [4.1, 5.72, 14.69], [0.0, 7.68, 14.71], [0.0, 3.8, 14.71], [4.1, 1.89, 14.73], [1.37, 3.79, 16.63], [2.74, 5.75, 16.65], [2.74, 1.88, 16.65], [1.37, 7.71, 16.67], [4.1, 1.86, 18.57], [0.0, 3.82, 18.59], [0.0, 7.7, 18.59], [4.1, 5.78, 18.61], [1.37, 7.69, 20.51], [2.74, 1.89, 20.53], [2.74, 5.77, 20.53], [1.37, 3.85, 20.55], [4.1, 5.76, 22.45], [0.0, 7.72, 22.47], [0.0, 3.84, 22.47], [4.1, 1.92, 22.49], [1.37, 3.83, 24.39], [2.74, 5.79, 24.41], [2.74, 1.91, 24.41], [1.37, 7.75, 24.42], [4.11, 1.9, 26.32], [0.01, 3.86, 26.36], [-0.0, 7.73, 26.35], [4.11, 5.81, 26.36], [1.4, 7.72, 28.24], [2.72, 1.94, 28.25], [2.73, 5.8, 28.25], [1.37, 3.89, 28.33], [4.02, 5.78, 30.2], [5.4, 7.75, 30.1], [5.43, 3.89, 30.2], [4.04, 1.97, 30.22], [0.53, 3.8, 7.7], [3.62, 5.8, 7.68], [3.58, 1.84, 7.71], [0.48, 7.72, 7.72], [2.94, 7.47, 42.65], [0.21, 7.47, 42.65], [4.31, 5.53, 42.72], [0.18, 5.56, 40.56], [2.95, 5.56, 40.56], [1.57, 7.5, 40.66], [2.91, 7.55, 38.5], [0.22, 7.55, 38.5], [4.3, 5.61, 38.51], [0.17, 5.64, 36.41], [2.95, 5.65, 36.43], [1.55, 7.58, 36.41], [2.93, 7.62, 34.37], [0.23, 7.6, 34.28], [4.32, 5.68, 34.29], [0.17, 5.69, 32.14], [2.92, 5.73, 32.26], [1.58, 7.66, 32.22], [2.94, 3.6, 42.65], [0.21, 3.6, 42.65], [4.31, 1.66, 42.72], [0.18, 1.68, 40.56], [2.95, 1.68, 40.56], [1.57, 3.63, 40.66], [2.91, 3.67, 38.5], [0.22, 3.67, 38.5], [4.3, 1.73, 38.51], [0.17, 1.75, 36.41], [2.95, 1.76, 36.43], [1.55, 3.7, 36.42], [2.93, 3.74, 34.39], [0.23, 3.73, 34.31], [4.32, 1.79, 34.29], [0.18, 1.89, 32.14], [2.92, 1.83, 32.26], [1.64, 3.79, 32.26]], "largest_force_eV_per_A": 0.065}, "notes_on_the_results": {"warnings": ["Alone, the slab of Si₃Ge has states deep in its gap, as a face that isn't fully reconstructed does. Its bare levels, the dipole and the work may therefore be far from a real surface's, and so may the line-up where the crystals hardly bond."]}, "run_times": ["structure search with the learned potential PET-MAD and D3 (88 atoms): 168 s on 16 vCPUs (AMD EPYC).", "r²SCAN+rVV10 potentials and edges of a bulk crystal in our DFT code (4 atoms): 4 s on 16 vCPUs (AMD EPYC).", "HSE06 band edges of a bulk crystal in our DFT code (4 atoms): 7 s on 16 vCPUs (AMD EPYC).", "r²SCAN+rVV10 relaxation of a slab in our DFT code, 3 runs (36 to 88 atoms): 107 to 273 s each on 16 vCPUs (AMD EPYC, Intel Xeon).", "r²SCAN+rVV10 single point of a slab in our DFT code, 3 runs (36 to 88 atoms): 29 to 174 s each on 16 vCPUs (AMD EPYC, Intel Xeon)."]}